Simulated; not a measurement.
{"film": "amorphous In₂O₃", "defect": "one added F", "series": "Added F atoms in amorphous In₂O₃, from site to site", "method": "Plane-wave PAW DFT in our DFT code, at the one k-point (¼, ¼, ¼) and at the film's own fixed lattice. r²SCAN found the structures, with the middle of a smooth cutoff at 330 eV in the searches and then at 540 eV. HSE06, DD-PBE0 and HISS are single points at those structures, at 510 eV. DD-PBE0 has 1/ε∞ = 0.243 of exact exchange, by the film's calculated ε∞, and HISS is a double range-separated hybrid. An even number of electrons was relaxed without spin, and then tested for a lower magnetic state in r²SCAN, but not in the hybrids. \"HSE06, relaxed\" is no single point, but has each structure converged again in HSE06. At each charge DFT relaxed starting structures about the site. Where a first round of those gave a form of the wanted sort, with an even number of electrons, a learned potential proposed more. The lowest form of that sort was taken, which needn't be the lowest in the cell. Where hops were searched, it then settled, step by step, into any lower minimum that it reaches with its charge kept, either over less than 0.2 eV or, if that minimum is no hop away, by a way no higher than its lowest hop. The film wasn't annealed about it. Only the ion F⁻ was searched, between the film's atoms or in the place of an O that it pushes out. The first starts lay within about 3.5 Å of the chosen O, and were followed wherever they relaxed to. A hop moves the defect by over 1.5 Å, or changes which anions are bonded to each other. It keeps its charge all the way, and in r²SCAN has a barrier back of at least 0.15 eV. Ways on which the charge leaves for a band weren't aimed at, and don't count. A move of under 2.5 Å counts only if the ion both loses a metal and gains one. Changing places with an O was hardly searched. A hop may only cross the void that it's in, and leaving that can take several times as much, so the lowest doesn't show how mobile it is. A hop's barrier is r²SCAN's highest saddle over the start, with no zero-point energy or correction for images. Where it has several, those within 0.1 eV of that one were tested too, and some lower ones, as where its prefactor is large. Its rate adds the waiting time over any of them that lengthens the wait by a quarter or more in some method. An untested one may still be the slowest. A rate is along that one way, and counts no time in any minimum but the start. A hop's end may fall further. A single hop may be undone, so these aren't the activation energies of diffusion. Climbing-image nudged elastic bands (NEBs) ran towards the likeliest neighbouring minima. A saddle was sought at each hump, and any that converged was relaxed down both sides, until saddles, or NEBs with no hump, joined the two ends, or a few rounds had run. The lowest hops found are given, with each sort of end in turn. Rates are from harmonic transition-state theory with quantum modes and no thermal expansion, times Skodje and Truhlar's tunnelling factor for a parabolic barrier. A prefactor is one saddle's rate divided by exp(−barrier/kT), so it includes the zero-point energy, which the barrier leaves out. Every method's rate has r²SCAN's prefactor, in which any other mode within 15 cm⁻¹ of zero counts as 15. The modes are the whole cell's, at the lower cutoff. Structures and charges are r²SCAN's. A way that was still unjoined after a few rounds of NEBs was dropped, unless those put it under every joined hop, in which case more were run. In, Ga and Zn count as bonded to O, F or N within 2.65, 2.35 and 2.5 Å, and to Cl within 0.35 more. Two anions are bonded within 2.1 Å, or 2.3 with Cl. A metal's count of O leaves out an added O₂. Its bond to O is broken or made if it passes that length by 0.15 Å on both sides.", "film's_making": "The film is modelled by 7 cubic, periodic and stoichiometric cells of 180 atoms, with no surface and no hydrogen of their own. A learned potential cooled each from a melt, at 30 K/ps from 1,900 to 700 K, at no pressure. Most compositions were cooled more slowly, but those like this one then tend to crystallise. 5 more of this film's cells were dropped for beginning to crystallise. r²SCAN relaxed the cells to zero pressure, though a cube keeps a shear stress of about 1 GPa, and aged them: it put a vacancy (neutral, and +2) or a proton at each O, or a hydride beside each metal atom, relaxed, undid that and relaxed again, and kept any form that was over 0.04 eV lower with no O–O or metal–metal bond. A wider search can still find lower ones. A sputtered or ALD film isn't made so, and its structure may differ.", "known_errors": "At 14 sites of seven such defects in two compositions, r²SCAN's search was repeated with about twice the starts and paths. Two, of F and Cl in an O's place, found lower starts and hadn't ended. Of the others' 14 lowest barriers, eight stayed within 0.05 eV, and six fell, by 3 to 23%, so a lower hop is often missed. Converged again in cells four times as large, in r²SCAN at the lower cutoff, 13 barriers moved by 0.06 eV (root mean square; 4% of their mean), and one of them by about 20%. Another, which moves 26 atoms, didn't converge there. At the same structures, 94 r²SCAN barriers, none of them O₂'s, differed in VASP by 0.05 eV (root mean square; 4% of their mean), and the oxide ion's by 9%. Against the RPA at the same structures, 131 barriers of F, Cl, N₂ and the oxide ion differed by 8% in r²SCAN, 4% in HSE06, 5% in DD-PBE0 and 14% in HISS (root mean squares, over their mean of 1.3 eV). These defects' prefactors weren't tested, and nor was the harmonic approximation.", "lab_check": "We know of no measured barrier or rate that is surely this defect's, so these values are unchecked.", "cell": {"atoms": "In72 O108", "side_Å": 13.43, "film's_density_g/cm³": 6.77}, "site": "cell 5, site 174, an O that was chosen at random, apart from its cell's others", "charges": [{"charge": "−1", "start": {"it_is": "a fluoride ion", "its_anions": [{"atom": "F", "its_metals_(and_how_many_O_each_has)": "In at 2.21 Å (6 O), In at 2.22 Å (5 O), In at 2.44 Å (5 O)", "Bader_charge_e": -0.8}]}, "search": "42 relaxations at neighbouring places, 27 NEBs and 22 saddles, some of which may be the same", "hops": [{"hop": "F moves to another place", "its_move_Å": 1.78, "its_metals": {"kept": "none", "lost": "In3", "gained": "In2"}, "saddles_on_the_way": 3, "at_the_highest": "a rearrangement on the way", "film's_change": {"furthest_move": "F by 1.78 Å", "move_over_0.5_Å": "1 F and 1 O", "bonds_broken": "1 In–O", "bonds_made": "2 In–O"}, "saddle": {"its_unstable_mode_moves_most": "O", "its_anions": [{"atom": "F", "its_metals_(and_how_many_O_each_has)": "In at 2.17 Å (5 O), In at 2.20 Å (5 O)", "Bader_charge_e": -0.8}], "moving_O's_metals": "In at 2.03 Å (5 O), In at 2.04 Å (5 O), In at 2.48 Å (5 O), In at 2.53 Å (6 O)", "atoms_within_3.5_Å_of_the_moving_O_xyz": "O 0.00 0.00 0.00; In -2.00 0.26 -0.27; In 0.98 -0.86 1.57; In 0.31 2.42 0.47; In -0.41 -2.35 -0.85; O -1.09 2.08 -1.27; F 1.43 1.23 1.95; O -2.15 -1.88 0.28; O 2.81 -1.05 0.38; O 0.50 -2.87 0.91; O 1.77 2.29 -1.02; O -0.92 -1.40 -2.69; O 1.87 -0.17 -2.56; In 0.59 1.85 -2.68; O -2.86 1.04 1.39; O -0.81 -1.27 3.02", "imaginary_wavenumber_cm⁻¹": 123}, "end": {"it_is": "a fluoride ion", "its_anions": [{"atom": "F", "its_metals_(and_how_many_O_each_has)": "In at 2.13 Å (5 O), In at 2.15 Å (4 O)", "Bader_charge_e": -0.79}]}, "end_over_the_start_eV": {"r²SCAN": 0.47, "HSE06": 0.59, "DD-PBE0": 0.59, "HISS": 0.78}, "barrier_eV": {"r²SCAN": 0.64, "HSE06": 0.81, "DD-PBE0": 0.8, "HISS": 1.04, "HSE06, relaxed": 0.81}, "barrier's_range_across_methods": {"eV": 0.4, "percent_of_their_mean": 48}, "repeats": [{"method": "r²SCAN in VASP 6.6.1, with its usual PAW potentials (In_d, Ga_d, Zn, O and F), at 600 eV and at the same k-point and structures. Where a filled level lies within 0.5 eV of the conduction edge, the lower of a singlet and a triplet is taken. A charged cell's PBEsol start warns of BRMIX, as it begins from neutral atoms.", "barrier_eV": 0.58}], "zero-point_change_eV": -0.07, "rates": {"100 °C": {"prefactor_THz": 180.0, "log10_of_the_rate_per_second": {"r²SCAN": 5.5, "HSE06": 3.3, "DD-PBE0": 3.4, "HISS": 0.2, "HSE06, relaxed": 3.3}, "range_in_decades": 5.4}, "250 °C": {"prefactor_THz": 140.0, "log10_of_the_rate_per_second": {"r²SCAN": 7.9, "HSE06": 6.3, "DD-PBE0": 6.4, "HISS": 4.1, "HSE06, relaxed": 6.4}, "range_in_decades": 3.8}, "400 °C": {"prefactor_THz": 130.0, "log10_of_the_rate_per_second": {"r²SCAN": 9.3, "HSE06": 8.0, "DD-PBE0": 8.1, "HISS": 6.3, "HSE06, relaxed": 8.1}, "range_in_decades": 3.0}}, "notes": ["At the end, relaxing in HSE06 led to another structure, with a move of 0.8 Å, so that has no value."]}, {"hop": "F moves to another place", "its_move_Å": 4.33, "its_metals": {"kept": "none", "lost": "In3", "gained": "In3"}, "saddles_on_the_way": 2, "film's_change": {"furthest_move": "F by 4.33 Å", "move_over_0.5_Å": "1 F and 1 O", "bonds_broken": "1 In–O", "bonds_made": "3 In–O"}, "saddle": {"its_unstable_mode_moves_most": "F", "its_anions": [{"atom": "F", "its_metals_(and_how_many_O_each_has)": "In at 2.14 Å (5 O)", "Bader_charge_e": -0.82}], "atoms_within_3.5_Å_of_the_moving_F_xyz": "F 0.00 0.00 0.00; In 0.60 -1.70 1.16; O 1.72 1.76 -0.51; O -0.76 -2.53 -0.27; O 0.75 -0.13 2.56; In 1.49 1.59 1.61; In 2.61 -0.11 -1.24; O 2.60 -1.21 0.53; O -1.75 1.60 -1.74; In 0.03 2.62 -1.63; O 1.38 -0.97 -2.77; In -0.08 -2.34 -2.25; In -2.53 -1.90 0.88; O -1.27 -2.05 2.48", "imaginary_wavenumber_cm⁻¹": 104}, "end": {"it_is": "a fluoride ion", "its_anions": [{"atom": "F", "its_metals_(and_how_many_O_each_has)": "In at 2.23 Å (5 O), In at 2.23 Å (5 O), In at 2.32 Å (5 O)", "Bader_charge_e": -0.8}]}, "end_over_the_start_eV": {"r²SCAN": 0.89, "HSE06": 0.99, "DD-PBE0": 0.99, "HISS": 1.12, "HSE06, relaxed": 1.0}, "barrier_eV": {"r²SCAN": 1.3, "HSE06": 1.34, "DD-PBE0": 1.34, "HISS": 1.44, "HSE06, relaxed": 1.36}, "barrier's_range_across_methods": {"eV": 0.13, "percent_of_their_mean": 10}, "zero-point_change_eV": -0.02, "rates": {"100 °C": {"prefactor_THz": 34.0, "log10_of_the_rate_per_second": {"r²SCAN": -4.1, "HSE06": -4.6, "DD-PBE0": -4.6, "HISS": -5.9, "HSE06, relaxed": -4.8}, "range_in_decades": 1.8}, "250 °C": {"prefactor_THz": 33.0, "log10_of_the_rate_per_second": {"r²SCAN": 0.9, "HSE06": 0.6, "DD-PBE0": 0.6, "HISS": -0.3, "HSE06, relaxed": 0.4}, "range_in_decades": 1.3}, "400 °C": {"prefactor_THz": 32.0, "log10_of_the_rate_per_second": {"r²SCAN": 3.7, "HSE06": 3.5, "DD-PBE0": 3.5, "HISS": 2.7, "HSE06, relaxed": 3.3}, "range_in_decades": 1.0}}}], "barriers_of_the_other_hops_that_were_found,_in_r²SCAN_at_the_lower_cutoff_eV": [1.87, 1.96, 2.12], "notes": ["While its hops were searched, it settled 0.30 eV under the first search's lowest form, in r²SCAN, and they start from there."]}], "note_on_the_runs": "A run of rough relaxations has up to four, with the time of all and the steps of the longest.", "run_times": ["rough r²SCAN relaxations of a search, in our DFT code, 12 runs (181 atoms): 189 to 1,204 s each on 4 vCPUs (AMD EPYC, Intel Xeon).", "rough r²SCAN bands, with their saddles and descents, in our DFT code, 27 runs (181 atoms): 327 to 7,819 s each on 4 vCPUs (AMD EPYC, Intel Xeon).", "r²SCAN saddle search and single point, in our DFT code, 2 runs (181 atoms): 262 to 270 s each on 8 vCPUs (AMD EPYC).", "single points in HSE06, DD-PBE0, HISS, with the search for lower states, in our DFT code, 2 runs (181 atoms): 871 to 1,553 s each on 16 vCPUs (AMD EPYC, Intel Xeon).", "HSE06 saddle search and single point, in our DFT code, 2 runs (181 atoms): 1,156 to 1,224 s each on 16 vCPUs (AMD EPYC, Intel Xeon).", "r²SCAN relaxation and single point, in our DFT code, 2 runs (181 atoms): 194 to 219 s each on 8 vCPUs (AMD EPYC).", "single points in HSE06, DD-PBE0, HISS, with the search for lower states, in our DFT code, 2 runs (181 atoms): 45 to 47 s each on one H100.", "HSE06 relaxation and single point, in our DFT code, 2 runs (181 atoms): 615 to 709 s each on 16 vCPUs (AMD EPYC).", "the whole cell's rough r²SCAN force constants, by finite differences, in our DFT code, 4 runs (181 atoms): 239 to 304 s each on one H100.", "single points in r²SCAN, HSE06, DD-PBE0, HISS, with the search for lower states, in our DFT code, 2 runs (181 atoms): 45 to 63 s each on one H100."]}